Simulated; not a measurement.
{"formula": "Zr4C2Te", "space_group": "R-3m", "property": "magnetic ground state among collinear orders", "method": {"name": "r²SCAN", "program": "dft", "known_error": "On metals with no moment on V to Ni or in an f shell in our tests, it told rightly whether a magnet has a net moment or is an antiferromagnet in 4 of 7, gave moments to 7 of 18 that have no magnetic order, and made weak magnets' moments several times too large. Its competing phases and elements may have used any of our builds. Put on one zero, their energies agreed within 0.13 meV per atom in nine of ten, but about one magnetic run in fifty ended in another state."}, "notes": ["The moments are spins alone, and a site's is that within a sphere whose radius is about 0.4 of its atom's shortest bond.", "A label such as Zr1 counts that element's sites, in the structure's order.", "The values with spin–orbit coupling rest on a further run, with no atom moved and the spins started along c. All the others leave it out.", "The polarisation is averaged over about 0.1 eV."], "caution": "Some of these results are doubtful; see the notes after them.", "values": {"magnetic_order": "ferromagnetic", "kind_of_order_is_decided_in_this_method": false, "net_moment_μB_per_formula_unit": 0.35, "magnetisation_T": 0.033, "site_moments_μB": {"Zr1": 0.06}, "spin_polarisation_at_fermi_level_percent": 64, "with_spin_orbit": {"net_spin_moment_μB_per_formula_unit": 0.39}, "without_it_on_the_same_k_points": {"net_spin_moment_μB_per_formula_unit": 0.4}, "list_of_orders": [{"order": "parallel spins", "energy_meV_per_magnetic_atom": 0}, {"order": "no moments", "energy_meV_per_magnetic_atom": 9.8}]}, "structure": {"cell": {"a": 3.464, "c": 36.342}, "sites": [["Zr", "6c", 0, 0, 0.1277], ["Zr", "6c", 0, 0, 0.2724], ["C", "6c", 0, 0, 0.4263], ["Te", "3a", 0, 0, 0]], "relaxed_in": "r²SCAN", "starting_structure": "a guess, made by putting other elements into a known structure and scaling its cell"}, "ground_state": {"method": "r²SCAN", "program": "dft", "energy_above_hull_meV_per_atom": 104}, "notes_on_the_results": {"notes": ["By their coarse meshes of k-points, the list's energies can be several meV off.", "The magnetic order is undecided, since a rougher run with opposed spins, which are slight within the atomic spheres, ended near or below parallel spins and wasn't followed up. The values are for the lowest of the other states. DFT often gives a metal weak moments that the real one lacks, so this one's may not be real.", "No state is clearly lower than this one, of those found from six collinear starts. The list's distances and energies, per magnetic atom, are from rougher runs with fewer k-points, on the structure relaxed from parallel spins. With the full k-points, and relaxed only where that promised a gain, the best other state lies 12.5 meV per magnetic atom higher. One rougher run, whose opposed spins are slight within the atomic spheres, ended 0.2 meV per magnetic atom above parallel spins, and isn't counted among the other states. So parallel spins may lead by less or not at all. The atoms that count as magnetic here are half of the Zr."]}}